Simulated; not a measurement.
{"series": "Whole layers on Ag(100)", "what_changes": "the metal", "about": "These values are gathered from the members' own records, and the series may have further members that aren't given here. A pair of members is compared in the methods that have both. The methods disagree on it if two put it in opposite orders, each by more than any stated margin, and it's otherwise too close to tell if one is within that margin. Signs are counted likewise. A percentage is null where the mean size is within the margin. Agreement between methods doesn't show that they're right.", "quantities": [{"quantity": "layer 1's energy per atom over the bulk metal, in eV", "methods_and_checks": ["Slab DFT in our DFT code, on pseudomorphic layers in the face's smallest cell, whose stacking r²SCAN+rVV10 chose and each method relaxed (VASP's values are single points). A negative first layer wets. This method missed our own mark against measurements. In r²SCAN+rVV10 the first layer's sign gave the observed growth in 29 of 35 pairs, and wrongly said 'wets' in 1 and 'does not wet' in 5, while guessing that metals alone are wetted gets 29. Most of the latter misses are cobalt's. Real growth needn't be in equilibrium, and no nitride or carbide was among those pairs. On twelve of their own faces, metals' layers, which should be zero, were within 0.04 eV of it (about 1% of their cohesive energies). The smallest cell can hold a layer that isn't stable. "], "members": [{"member": "Al", "r²SCAN+rVV10": 0.13, "PBEsol": 0.04, "rev-vdW-DF2": 0.05, "RPBE": 0.24}, {"member": "Au", "r²SCAN+rVV10": -0.11, "PBEsol": -0.09, "rev-vdW-DF2": -0.09, "RPBE": -0.1}, {"member": "Co", "r²SCAN+rVV10": 1.26, "PBEsol": 1.72, "rev-vdW-DF2": 1.65, "RPBE": 1.54}, {"member": "Cu", "r²SCAN+rVV10": 0.57, "PBEsol": 0.53, "rev-vdW-DF2": 0.47, "RPBE": 0.5}, {"member": "Fe", "r²SCAN+rVV10": 1.35, "PBEsol": 1.56, "rev-vdW-DF2": 1.5, "RPBE": 1.45}, {"member": "Ir", "r²SCAN+rVV10": 2.03, "PBEsol": 2.07, "rev-vdW-DF2": 2.02, "RPBE": 2.08}, {"member": "Nb", "note": "Its own record lists doubts.", "r²SCAN+rVV10": 1.37, "PBEsol": 1.32, "rev-vdW-DF2": 1.39, "RPBE": 1.55}, {"member": "Ni", "note": "Its own record lists doubts.", "r²SCAN+rVV10": 1.22, "PBEsol": 1.27, "rev-vdW-DF2": 1.21, "RPBE": 1.22}, {"member": "Os", "r²SCAN+rVV10": 3.05, "PBEsol": 3.07, "rev-vdW-DF2": 3.05, "RPBE": 3.16}, {"member": "Pd", "note": "Its own record lists doubts.", "r²SCAN+rVV10": 0.29, "PBEsol": 0.34, "rev-vdW-DF2": 0.31, "RPBE": 0.27}, {"member": "Pt", "note": "Its own record lists doubts.", "r²SCAN+rVV10": 0.64, "PBEsol": 0.68, "rev-vdW-DF2": 0.64, "RPBE": 0.66}, {"member": "Re", "r²SCAN+rVV10": 3.04, "PBEsol": 2.93, "rev-vdW-DF2": 2.97, "RPBE": 3.2}, {"member": "Rh", "r²SCAN+rVV10": 1.32, "PBEsol": 1.43, "rev-vdW-DF2": 1.38, "RPBE": 1.34}, {"member": "Ru", "r²SCAN+rVV10": 2.02, "PBEsol": 2.32, "rev-vdW-DF2": 2.26, "RPBE": 2.19}, {"member": "Ti", "r²SCAN+rVV10": 0.68, "PBEsol": 0.81, "rev-vdW-DF2": 0.85, "RPBE": 0.91}, {"member": "W", "note": "Its own record lists doubts.", "r²SCAN+rVV10": 2.85, "PBEsol": 2.6, "rev-vdW-DF2": 2.66, "RPBE": 2.94}, {"member": "Zn", "r²SCAN+rVV10": 0.04, "PBEsol": 0.0, "rev-vdW-DF2": -0.03, "RPBE": 0.05}], "agreement": {"margin": 0.04, "PBEsol against r²SCAN+rVV10": {"on_each_member's_sign": {"agree": 15, "disagree": 0, "too_close_to_tell": 2}, "on_each_pair's_order": {"agree": 125, "disagree": 4, "too_close_to_tell": 7}, "mean_difference": 0.05, "mean_absolute_difference_as_percent_of_the_mean_size": 9.1, "mean_absolute_difference_in_changes_between_members_as_percent_of_their_mean_size": 15.1}, "rev-vdW-DF2 against r²SCAN+rVV10": {"on_each_member's_sign": {"agree": 16, "disagree": 0, "too_close_to_tell": 1}, "on_each_pair's_order": {"agree": 126, "disagree": 3, "too_close_to_tell": 7}, "mean_difference": 0.0318, "mean_absolute_difference_as_percent_of_the_mean_size": 7.3, "mean_absolute_difference_in_changes_between_members_as_percent_of_their_mean_size": 12.8}, "RPBE against r²SCAN+rVV10": {"on_each_member's_sign": {"agree": 16, "disagree": 0, "too_close_to_tell": 1}, "on_each_pair's_order": {"agree": 126, "disagree": 2, "too_close_to_tell": 8}, "mean_difference": 0.0853, "mean_absolute_difference_as_percent_of_the_mean_size": 7.4, "mean_absolute_difference_in_changes_between_members_as_percent_of_their_mean_size": 9.3}}}, {"quantity": "layer 2's energy per atom over the bulk metal, in eV", "methods_and_checks": ["Slab DFT in our DFT code, on pseudomorphic layers in the face's smallest cell, whose stacking r²SCAN+rVV10 chose and each method relaxed (VASP's values are single points). A negative first layer wets. This method missed our own mark against measurements. In r²SCAN+rVV10 the first layer's sign gave the observed growth in 29 of 35 pairs, and wrongly said 'wets' in 1 and 'does not wet' in 5, while guessing that metals alone are wetted gets 29. Most of the latter misses are cobalt's. Real growth needn't be in equilibrium, and no nitride or carbide was among those pairs. On twelve of their own faces, metals' layers, which should be zero, were within 0.04 eV of it (about 1% of their cohesive energies). The smallest cell can hold a layer that isn't stable. "], "members": [{"member": "Al", "r²SCAN+rVV10": -0.17, "PBEsol": -0.17, "rev-vdW-DF2": -0.15, "RPBE": -0.12}, {"member": "Au", "r²SCAN+rVV10": 0.06, "PBEsol": 0.05, "rev-vdW-DF2": 0.05, "RPBE": 0.05}, {"member": "Co", "r²SCAN+rVV10": -0.13, "PBEsol": -0.34, "rev-vdW-DF2": -0.32, "RPBE": -0.26}, {"member": "Cu", "r²SCAN+rVV10": 0.04, "PBEsol": 0.04, "rev-vdW-DF2": 0.04, "RPBE": 0.04}, {"member": "Fe", "r²SCAN+rVV10": -0.12, "PBEsol": -0.11, "rev-vdW-DF2": -0.14, "RPBE": -0.19}, {"member": "Ir", "r²SCAN+rVV10": -0.28, "PBEsol": -0.4, "rev-vdW-DF2": -0.35, "RPBE": -0.31}, {"member": "Nb", "note": "Its own record lists doubts.", "r²SCAN+rVV10": -0.29, "PBEsol": -0.27, "rev-vdW-DF2": -0.27, "RPBE": -0.32}, {"member": "Ni", "note": "Its own record lists doubts.", "r²SCAN+rVV10": -0.01, "PBEsol": -0.09, "rev-vdW-DF2": -0.09, "RPBE": -0.11}, {"member": "Os", "r²SCAN+rVV10": -0.63, "PBEsol": -0.77, "rev-vdW-DF2": -0.76, "RPBE": -0.76}, {"member": "Pd", "note": "Its own record lists doubts.", "r²SCAN+rVV10": 0.1, "PBEsol": 0.07, "rev-vdW-DF2": 0.07, "RPBE": 0.07}, {"member": "Pt", "note": "Its own record lists doubts.", "r²SCAN+rVV10": 0.11, "PBEsol": 0.07, "rev-vdW-DF2": 0.1, "RPBE": 0.1}, {"member": "Re", "r²SCAN+rVV10": -0.89, "PBEsol": -0.85, "rev-vdW-DF2": -0.95, "RPBE": -1.23}, {"member": "Rh", "r²SCAN+rVV10": -0.12, "PBEsol": -0.15, "rev-vdW-DF2": -0.12, "RPBE": -0.09}, {"member": "Ru", "r²SCAN+rVV10": -0.24, "PBEsol": -0.46, "rev-vdW-DF2": -0.42, "RPBE": -0.38}, {"member": "Ti", "r²SCAN+rVV10": -0.49, "PBEsol": -0.64, "rev-vdW-DF2": -0.62, "RPBE": -0.57}, {"member": "W", "note": "Its own record lists doubts.", "r²SCAN+rVV10": 0.13, "PBEsol": 0.13, "rev-vdW-DF2": 0.02, "RPBE": -0.2}, {"member": "Zn", "r²SCAN+rVV10": -0.04, "PBEsol": -0.03, "rev-vdW-DF2": -0.02, "RPBE": -0.02}], "agreement": {"margin": 0.04, "PBEsol against r²SCAN+rVV10": {"on_each_member's_sign": {"agree": 14, "disagree": 0, "too_close_to_tell": 3}, "on_each_pair's_order": {"agree": 117, "disagree": 2, "too_close_to_tell": 17}, "mean_difference": -0.0559, "mean_absolute_difference_as_percent_of_the_mean_size": 28.8, "mean_absolute_difference_in_changes_between_members_as_percent_of_their_mean_size": 29.8}, "rev-vdW-DF2 against r²SCAN+rVV10": {"on_each_member's_sign": {"agree": 13, "disagree": 0, "too_close_to_tell": 4}, "on_each_pair's_order": {"agree": 114, "disagree": 2, "too_close_to_tell": 20}, "mean_difference": -0.0565, "mean_absolute_difference_as_percent_of_the_mean_size": 28.1, "mean_absolute_difference_in_changes_between_members_as_percent_of_their_mean_size": 26.1}, "RPBE against r²SCAN+rVV10": {"on_each_member's_sign": {"agree": 13, "disagree": 1, "too_close_to_tell": 3}, "on_each_pair's_order": {"agree": 111, "disagree": 8, "too_close_to_tell": 17}, "mean_difference": -0.0782, "mean_absolute_difference_as_percent_of_the_mean_size": 39.7, "mean_absolute_difference_in_changes_between_members_as_percent_of_their_mean_size": 39.0}}}, {"quantity": "the first layer buried under the substrate's top one, over lying on it, in eV per atom", "methods_and_checks": ["Slab DFT in our DFT code, on pseudomorphic layers in the face's smallest cell, whose stacking r²SCAN+rVV10 chose and each method relaxed (VASP's values are single points). A negative first layer wets. This method missed our own mark against measurements. In r²SCAN+rVV10 the first layer's sign gave the observed growth in 29 of 35 pairs, and wrongly said 'wets' in 1 and 'does not wet' in 5, while guessing that metals alone are wetted gets 29. Most of the latter misses are cobalt's. Real growth needn't be in equilibrium, and no nitride or carbide was among those pairs. On twelve of their own faces, metals' layers, which should be zero, were within 0.04 eV of it (about 1% of their cohesive energies). The smallest cell can hold a layer that isn't stable. "], "members": [{"member": "Al", "r²SCAN+rVV10": -0.28, "PBEsol": -0.35, "rev-vdW-DF2": -0.27, "RPBE": -0.42}, {"member": "Au", "r²SCAN+rVV10": -0.02, "PBEsol": -0.01, "rev-vdW-DF2": -0.01, "RPBE": 0.0}, {"member": "Co", "r²SCAN+rVV10": -0.39, "PBEsol": -0.62, "rev-vdW-DF2": -0.56, "RPBE": -0.5}, {"member": "Cu", "r²SCAN+rVV10": -0.33, "PBEsol": -0.33, "rev-vdW-DF2": -0.29, "RPBE": -0.31}, {"member": "Fe", "r²SCAN+rVV10": -0.44, "PBEsol": -0.57, "rev-vdW-DF2": -0.54, "RPBE": -0.56, "r²SCAN+rVV10 in VASP": -0.48}, {"member": "Ir", "r²SCAN+rVV10": -0.68, "PBEsol": -0.75, "rev-vdW-DF2": -0.71, "RPBE": -0.72}, {"member": "Nb", "note": "Its own record lists doubts.", "r²SCAN+rVV10": -0.65, "PBEsol": -0.73, "rev-vdW-DF2": -0.75, "RPBE": -0.81}, {"member": "Ni", "note": "Its own record lists doubts.", "r²SCAN+rVV10": -0.52, "PBEsol": -0.71, "rev-vdW-DF2": -0.66, "RPBE": -0.65}, {"member": "Os", "r²SCAN+rVV10": -0.71, "PBEsol": -0.85, "rev-vdW-DF2": -0.8, "RPBE": -0.8}, {"member": "Pd", "note": "Its own record lists doubts.", "r²SCAN+rVV10": -0.46, "PBEsol": -0.46, "rev-vdW-DF2": -0.45, "RPBE": -0.42}, {"member": "Pt", "note": "Its own record lists doubts.", "r²SCAN+rVV10": -0.59, "PBEsol": -0.58, "rev-vdW-DF2": -0.56, "RPBE": -0.56}, {"member": "Re", "r²SCAN+rVV10": -0.82, "PBEsol": -0.93, "rev-vdW-DF2": -0.88, "RPBE": -0.95}, {"member": "Rh", "r²SCAN+rVV10": -0.58, "PBEsol": -0.65, "rev-vdW-DF2": -0.62, "RPBE": -0.6}, {"member": "Ru", "r²SCAN+rVV10": -0.55, "PBEsol": -0.7, "rev-vdW-DF2": -0.66, "RPBE": -0.63}, {"member": "Ti", "r²SCAN+rVV10": -0.58, "PBEsol": -0.71, "rev-vdW-DF2": -0.73, "RPBE": -0.76}, {"member": "W", "note": "Its own record lists doubts.", "r²SCAN+rVV10": -0.85, "PBEsol": -0.89, "rev-vdW-DF2": -0.87, "RPBE": -0.97}, {"member": "Zn", "r²SCAN+rVV10": -0.15, "PBEsol": -0.18, "rev-vdW-DF2": -0.12, "RPBE": -0.18}], "agreement": {"margin": 0.04, "PBEsol against r²SCAN+rVV10": {"on_each_member's_sign": {"agree": 16, "disagree": 0, "too_close_to_tell": 1}, "on_each_pair's_order": {"agree": 110, "disagree": 4, "too_close_to_tell": 22}, "mean_difference": -0.0835, "mean_absolute_difference_as_percent_of_the_mean_size": 17.0, "mean_absolute_difference_in_changes_between_members_as_percent_of_their_mean_size": 32.6}, "rev-vdW-DF2 against r²SCAN+rVV10": {"on_each_member's_sign": {"agree": 16, "disagree": 0, "too_close_to_tell": 1}, "on_each_pair's_order": {"agree": 116, "disagree": 2, "too_close_to_tell": 18}, "mean_difference": -0.0518, "mean_absolute_difference_as_percent_of_the_mean_size": 13.3, "mean_absolute_difference_in_changes_between_members_as_percent_of_their_mean_size": 31.5}, "RPBE against r²SCAN+rVV10": {"on_each_member's_sign": {"agree": 16, "disagree": 0, "too_close_to_tell": 1}, "on_each_pair's_order": {"agree": 115, "disagree": 4, "too_close_to_tell": 17}, "mean_difference": -0.0729, "mean_absolute_difference_as_percent_of_the_mean_size": 17.0, "mean_absolute_difference_in_changes_between_members_as_percent_of_their_mean_size": 32.7}}}]}